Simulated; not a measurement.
{"formula": "Ba2AcSbO6", "space_group": "R-3", "property": "band gap", "method": {"name": "HSE06, without phonons or spin–orbit coupling, but for the values that name the coupling", "program": "dft", "known_error": "In our tests on crystals other than halides to which it gave 4 to 6 eV, HSE06 missed 14 measured band gaps by 0.4 eV on average, nearly always too narrow, and 28 edges of absorption by as much, either way."}, "notes": ["HSE06's band edges were sought on its k-mesh, at points where the ground state's bands lie at or near their edges, and where its own levels pointed to a narrower gap. So a place that symmetry doesn't fix is usually taken from those bands, and is only rough.", "The change that spin–orbit coupling makes to the gap is from HSE06 made self-consistent with it.", "Coordinates of k are in the reciprocal axes of the conventional cell."], "caution": "The crystal's structure or ground state is in some doubt; see the notes after the results.", "values": {"band_gap_eV": 5.41, "gap_type": "indirect", "valence_top_at": "near k = (0.33, 0.24, 0.81)", "conduction_bottom_at": "Γ", "least_direct_gap_eV": 5.68, "least_direct_gap_at": "Γ", "band_gap_with_spin_orbit_eV": 5.21, "least_direct_gap_with_spin_orbit_eV": 5.68}, "structure": {"cell": {"a": 6.241, "c": 14.925}, "sites": [["Ba", "6c", 0, 0, 0.2542], ["Ac", "3a", 0, 0, 0], ["Sb", "3b", 0, 0, 0.5], ["O", "18f", 0.0391, 0.4569, 0.244]], "relaxed_in": "r²SCAN", "starting_structure": "a guess, made by putting other elements into another crystal's structure, and relaxing or resizing it with learned potentials"}, "ground_state": {"method": "r²SCAN", "program": "dft", "energy_above_hull_meV_per_atom": 0, "band_gap_eV": 4.53, "band_gap_with_spin_orbit_eV": 4.41, "magnetic_order": "none"}, "notes_on_the_results": {"notes": ["The remaining notes are on the crystal's structure and ground state.", "Learned potentials relaxed some other structures of this formula and put them higher, and DFT didn't calculate them, so one may still be lower."]}, "run_times": {"this_property": ["HSE06 single point with band energies, 2 runs (10 atoms, 3×3×3 k-mesh): 12 s (bands at 5 k-points) and 17 s (bands at 2 k-points) on 16 vCPUs.", "HSE06+SOC single point with band energies (10 atoms, 3×3×3 k-mesh, bands at 2 k-points): 2.9 min on 32 vCPUs (Intel Xeon).", "Together these used 1.7 vCPU-hours."]}}